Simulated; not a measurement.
{"material": "P2₁/c SrNb₂O₆(010) on P-43m Cu₃VSe₄(110)", "family": "junctions of semiconductors and insulators", "design": {"substrate": "Cu3VSe4", "film": "SrNb2O6", "fit": 1}, "method": "One abrupt interface between two stoichiometric slabs in vacuum, at 0 K, with the film strained to the substrate. Indices are on the axes of each space group's standard setting. Each crystal was relaxed beforehand in r²SCAN+rVV10 in VASP. The learned potential PET-MAD ranked its faces and endings, and with D3 chose the arrangement, and but for magnetic metals and some other magnets set the film's thinning and inner displacements and each slab's far face, which DFT holds as they are. r²SCAN+rVV10 in our DFT code (PAW, 480 eV, dipole correction) relaxed up to 6 Å on each side of the interface, and the same atoms of each slab alone, for up to three pairs of endings. The values are those of the pair with the highest work of separation less the cost of its two cuts, which is the potential's less what the bare slabs gain in DFT. Band edges are those of the unstrained bulk crystals in HSE06, plus any spin–orbit shift from r²SCAN in VASP, lined up by the atoms' potentials in each slab's middle, and followed to the interface along any field there.", "check_against_measurements": {"summary": "The valence offsets were compared with published measurements on 103 pairs, whatever face was measured, and the conduction offsets on 40, many of them derived from measured gaps. They were 0.91 and 0.93 eV off (root mean square). Half of the valence offsets were within 0.38 eV, but 19 missed by over 1 eV, and the worst by 3.9 eV. Sorted afterwards, those with a face that is said to be made neutral by a partly filled plane, or with a warning of a field, did no better than predicting no change, and those with a gap of over 6 eV were about 1.2 eV off. The work and the dipole are unchecked. About a fifth of the library was added after this comparison: most of its magnets, ordered alloys and semimetals, every crystal of over 24 atoms, and those with Pr, Nd or a noble gas.", "properties": {"valence offset": {"bar": "missed, with a mean error in a change of 0.92 eV, against a bar of 0.35 and 1.76 for predicting no change", "least_change_taken_as_resolved": "0.95 eV"}, "conduction offset": {"bar": "missed, with a mean error in a change of 0.70 eV, against a bar of 0.35 and 1.42 for predicting no change", "least_change_taken_as_resolved": "0.95 eV"}}}, "warnings": ["Only those faces of SrNb₂O₆ that have small cells were tried, so it may have one of lower energy.", "Nothing tests how far the two crystals would react in time, or whether this interface could be grown. Other faces, endings or oxygen contents can give very different values."], "caution": "Some of these results are doubtful; see the notes after them.", "substrate": {"formula": "Cu3VSe4", "space_group": "P-43m", "lattice_lengths_A": [5.546, 5.546, 5.546], "face": "(110)", "cells_in_the_ending": 1, "outer_planes_before_relaxing": "CuSe, CuVSe₂ at 2.0 Å (the cut goes through a plane of Cu₂Se₂, and leaves it partly filled, with CuSe)", "on_the_relaxed_bare_face": "each element's outermost atom lies at a depth of 0.0 Å for Se, 0.3 Å for Cu and 1.9 Å for V", "hse06_gap_eV": 1.7, "r2scan_rvv10_gap_without_spin_orbit_coupling_eV": 0.99, "spin_orbit_coupling_included": true, "bare_ionisation_energy_eV": 5.08, "bare_electron_affinity_eV": 3.38}, "film": {"formula": "SrNb2O6", "space_group": "P2_1/c", "lattice_lengths_A": [7.688, 5.586, 11.003], "face": "(010)", "cells_in_the_ending": 1, "outer_planes_before_relaxing": "O₂, O₃ at 0.4 Å, SrNb₂O at 1.0 Å, SrNb₂O at 1.4 Å", "on_the_relaxed_bare_face": "each element's outermost atom lies at a depth of 0.0 Å for O, 1.0 Å for Nb and 1.2 Å for Sr", "note": "The lattice lengths are the unstrained crystal's, and the bare levels the strained film's.", "hse06_gap_eV": 4.51, "r2scan_rvv10_gap_without_spin_orbit_coupling_eV": 3.51, "spin_orbit_coupling_included": true, "bare_ionisation_energy_eV": 7.72, "bare_electron_affinity_eV": 3.21}, "fit": "1 cell of SrNb₂O₆(010) on 2 of Cu₃VSe₄(110), with [100] along [1-10], in 87.0 Å² and 222 atoms; the film is strained by +2.1% and +0.7% in the plane and −1.3% along its normal", "values": {"valence_offset_eV": -3.26, "conduction_offset_eV": -0.45, "work_of_separation_J_per_m2": 0.64, "shortest_distance_across_A": 1.91, "interface_dipole_eV": -0.62, "alignment": "staggered (type II), with the lower conduction edge in SrNb₂O₆ and the higher valence edge in Cu₃VSe₄"}, "standard_errors": {}, "definitions": {"valence_offset_eV": "The film's valence edge less the substrate's.", "conduction_offset_eV": "The film's conduction edge less the substrate's.", "work_of_separation_J_per_m2": "The energy to part the interface into two relaxed slabs, with the film still strained.", "shortest_distance_across_A": "The shortest distance between an atom of the substrate and one of the film.", "interface_dipole_eV": "How far joining raises the film's levels against the substrate's, from where a common vacuum level puts them."}, "search": ["the learned potential PET-MAD, with D3's dispersion, relaxed 32 placings, and has a work of separation of 0.69 J/m² for this one", "Cu₃VSe₄ ends, before relaxing and in one cell of its face, in CuSe, CuVSe₂ at 2.0 Å (the cut goes through a plane of Cu₂Se₂, and leaves it partly filled, with CuSe)", "SrNb₂O₆ ends, before relaxing and in one cell of its face, in O₂, O₃ at 0.4 Å, SrNb₂O at 1.0 Å, SrNb₂O at 1.4 Å"], "other_endings": [], "bonding": "shortest distance across 1.91 Å (O–Cu, the film's atom first); contacts within 1.17 times their covalent radii and 0.7 Å of both atoms' shortest: O–Cu 3.4 per nm² at 1.91–2.06 Å, Nb–Se 2.3 per nm² at 2.98–3.25 Å", "structure": {"cell_A": [[0.0, 7.844, 0.0], [-11.093, 0.0, 0.0], [0.0, 0.0, 57.6]], "symbols": "Cu Se Cu V Se Se Se Cu Cu Se Cu V Se Se Se Cu Cu Se Cu V Se Se Se Cu Cu Se Cu V Se Se Se Cu Cu Se Cu V Se Se Se Cu Cu Se Cu V Se Se Se Cu Cu Se Cu V Se Se Se Cu Cu Se Cu V Se Se Se Cu Cu Se Cu V Se Se Se Cu Cu Se Cu V Se Se Se Cu Cu Se Cu V Se Se Se Cu Cu Se Cu V Se Se Se Cu O O O O O Sr Nb O Nb Nb O Nb Sr O O O O O O O O O O Sr Nb O Nb Nb O Nb Sr O O O O O O O O O O Sr Nb O Nb Nb O Nb Sr O O O O O O O O O O Sr Nb O Nb Nb O Nb Sr O O O O O O O O O O Sr Nb O Nb Nb O Nb Sr O O O O O O O O O O Sr Nb O Nb Nb O Nb Sr O O O O O O O O O O Sr Nb O Nb Nb O Nb Sr O O O O O", "substrate_atoms": 96, "positions_from_the_learned_potential_A": [[-2.46, 2.01, 7.48], [-1.44, 0.02, 7.02], [-5.55, 0.0, 8.92], [-2.79, 7.82, 8.95], [-4.17, 1.98, 9.0], [-4.08, 5.95, 8.87], [-1.42, 7.82, 10.86], [-2.81, 5.87, 10.89], [-2.75, 1.95, 10.92], [-1.42, 3.93, 10.95], [-5.55, 3.92, 12.87], [-2.77, 3.92, 12.87], [-4.13, 5.84, 12.87], [-4.13, 2.0, 12.87], [-1.42, 3.92, 14.79], [-2.77, 1.96, 14.83], [-2.77, 5.88, 14.83], [-1.42, 0.0, 14.87], [-5.55, 0.0, 16.79], [-2.77, 0.0, 16.79], [-4.13, 1.92, 16.79], [-4.13, 5.92, 16.79], [-1.42, 0.0, 18.71], [-2.77, 5.88, 18.75], [-2.77, 1.96, 18.75], [-1.42, 3.92, 18.79], [-5.55, 3.92, 20.71], [-2.77, 3.92, 20.71], [-4.13, 5.84, 20.71], [-4.13, 2.0, 20.71], [-1.42, 3.92, 22.63], [-2.77, 1.96, 22.67], [-2.77, 5.88, 22.67], [-1.42, 0.0, 22.71], [-5.55, 0.0, 24.64], [-2.77, 0.0, 24.64], [-4.13, 1.92, 24.64], [-4.13, 5.92, 24.64], [-1.43, 0.01, 26.56], [-2.8, 5.91, 26.6], [-2.88, 1.91, 26.67], [-1.53, 3.89, 26.44], [-5.49, 3.84, 28.73], [-2.72, 3.94, 28.47], [-4.12, 5.87, 28.62], [-3.96, 2.01, 28.81], [-1.21, 3.96, 30.11], [-2.58, 5.87, 30.34], [-8.0, 2.01, 7.48], [-6.98, 0.02, 7.02], [-0.0, 0.0, 8.92], [-8.33, 7.82, 8.95], [-9.72, 1.98, 9.0], [-9.63, 5.95, 8.87], [-6.97, 7.82, 10.86], [-8.36, 5.87, 10.89], [-8.3, 1.95, 10.92], [-6.96, 3.93, 10.95], [0.0, 3.92, 12.87], [-8.32, 3.92, 12.87], [-9.68, 5.84, 12.87], [-9.68, 2.0, 12.87], [-6.96, 3.92, 14.79], [-8.32, 1.96, 14.83], [-8.32, 5.88, 14.83], [-6.96, 0.0, 14.87], [0.0, 0.0, 16.79], [-8.32, 0.0, 16.79], [-9.68, 1.92, 16.79], [-9.68, 5.92, 16.79], [-6.96, 0.0, 18.71], [-8.32, 5.88, 18.75], [-8.32, 1.96, 18.75], [-6.96, 3.92, 18.79], [0.0, 3.92, 20.71], [-8.32, 3.92, 20.71], [-9.68, 5.84, 20.71], [-9.68, 2.0, 20.71], [-6.96, 3.92, 22.63], [-8.32, 1.96, 22.67], [-8.32, 5.88, 22.67], [-6.96, 0.0, 22.71], [0.0, 0.0, 24.64], [-8.32, 0.0, 24.64], [-9.68, 1.92, 24.64], [-9.68, 5.92, 24.64], [-6.95, 7.83, 26.54], [-8.19, 5.8, 26.52], [-8.28, 1.98, 26.57], [-6.81, 3.88, 26.7], [-10.98, 3.89, 28.14], [-8.25, 3.89, 28.55], [-9.57, 5.81, 28.48], [-9.55, 2.01, 28.55], [-7.03, 3.96, 30.57], [-9.87, 4.72, 30.61], [-9.82, 2.63, 50.57], [-9.82, 6.77, 50.58], [-0.68, 4.72, 50.14], [-6.7, 2.43, 50.19], [-6.7, 6.92, 50.17], [-3.8, 4.68, 49.34], [-0.34, 2.94, 49.55], [-8.37, 4.7, 49.32], [-0.34, 6.74, 49.53], [-8.27, 6.61, 49.39], [-0.57, 0.79, 49.52], [-8.26, 2.65, 49.38], [-5.12, 0.77, 49.16], [-2.23, 6.47, 48.82], [-2.23, 2.9, 48.82], [-8.56, 0.8, 48.81], [-10.46, 6.46, 48.04], [-10.48, 3.07, 48.03], [-4.77, 2.96, 47.95], [-4.79, 6.41, 47.95], [-3.11, 0.75, 47.4], [-7.64, 3.01, 47.43], [-7.67, 6.43, 47.41], [-10.29, 0.82, 46.86], [-2.85, 2.53, 46.93], [-6.01, 0.77, 46.82], [-2.83, 6.6, 46.89], [-6.04, 6.77, 46.53], [-2.86, 4.71, 46.75], [-6.02, 2.93, 46.48], [-9.41, 4.73, 46.53], [-1.25, 7.04, 45.95], [-1.27, 2.34, 45.92], [-5.89, 4.72, 45.95], [-4.13, 6.87, 45.49], [-4.15, 2.54, 45.48], [-9.7, 2.51, 45.16], [-9.7, 6.93, 45.15], [-0.29, 4.71, 44.7], [-6.8, 2.35, 44.71], [-6.78, 7.03, 44.66], [-3.96, 4.71, 44.11], [-0.46, 2.96, 44.14], [-8.4, 4.72, 44.1], [-0.47, 6.8, 44.09], [-8.4, 6.55, 43.78], [-0.47, 0.78, 43.76], [-8.41, 2.55, 43.73], [-4.91, 0.79, 43.75], [-2.09, 6.32, 43.2], [-2.07, 3.16, 43.16], [-8.57, 0.79, 43.17], [-10.26, 6.42, 42.71], [-10.26, 3.0, 42.7], [-4.71, 3.0, 42.4], [-4.72, 6.42, 42.39], [-3.03, 0.79, 41.94], [-7.61, 3.15, 41.95], [-7.63, 6.32, 41.91], [-10.45, 0.8, 41.36], [-2.87, 2.54, 41.38], [-6.02, 0.78, 41.35], [-2.85, 6.54, 41.33], [-6.02, 6.8, 41.02], [-2.86, 4.72, 41.0], [-6.0, 2.96, 40.96], [-9.51, 4.71, 40.99], [-1.24, 7.03, 40.44], [-1.26, 2.35, 40.4], [-5.84, 4.71, 40.41], [-4.15, 6.93, 39.95], [-4.15, 2.5, 39.95], [-9.7, 2.51, 39.64], [-9.7, 6.93, 39.64], [-0.29, 4.71, 39.18], [-6.8, 2.35, 39.19], [-6.78, 7.03, 39.15], [-3.96, 4.71, 38.6], [-0.46, 2.96, 38.62], [-8.4, 4.72, 38.59], [-0.47, 6.8, 38.57], [-8.4, 6.55, 38.26], [-0.47, 0.78, 38.24], [-8.41, 2.55, 38.21], [-4.91, 0.79, 38.23], [-2.09, 6.32, 37.68], [-2.07, 3.16, 37.64], [-8.57, 0.79, 37.65], [-10.26, 6.42, 37.2], [-10.26, 3.0, 37.19], [-4.7, 2.98, 36.87], [-4.7, 6.45, 36.84], [-2.98, 0.78, 36.4], [-7.6, 3.16, 36.42], [-7.61, 6.32, 36.37], [-10.51, 0.79, 35.89], [-2.86, 2.55, 35.89], [-6.01, 0.8, 35.7], [-2.83, 6.55, 35.81], [-6.02, 6.78, 35.46], [-2.84, 4.73, 35.47], [-6.02, 2.97, 35.43], [-9.6, 4.68, 35.49], [-1.23, 6.98, 34.87], [-1.18, 2.43, 34.98], [-5.77, 4.74, 34.92], [-4.08, 6.94, 34.37], [-4.12, 2.52, 34.43], [-9.54, 2.4, 34.25], [-9.59, 6.97, 34.29], [-0.34, 4.73, 33.57], [-6.66, 2.49, 33.58], [-6.63, 6.98, 33.52], [-3.92, 4.71, 33.16], [-0.6, 2.89, 33.11], [-8.34, 4.77, 33.21], [-0.56, 6.79, 32.97], [-8.47, 6.59, 32.92], [-0.41, 0.8, 32.89], [-8.48, 2.5, 32.77], [-4.93, 0.86, 32.88], [-2.16, 6.48, 32.08], [-2.27, 2.95, 32.49], [-8.31, 0.75, 32.17], [-10.13, 6.39, 31.78], [-10.09, 3.08, 31.81]], "relaxed_positions_A": [[-2.46, 2.01, 7.48], [-1.44, 0.02, 7.02], [-5.55, 0.0, 8.92], [-2.79, 7.82, 8.95], [-4.17, 1.98, 9.0], [-4.08, 5.95, 8.87], [-1.42, 7.82, 10.86], [-2.81, 5.87, 10.89], [-2.75, 1.95, 10.92], [-1.42, 3.93, 10.95], [-5.55, 3.92, 12.87], [-2.77, 3.92, 12.87], [-4.13, 5.84, 12.87], [-4.13, 2.0, 12.87], [-1.42, 3.92, 14.79], [-2.77, 1.96, 14.83], [-2.77, 5.88, 14.83], [-1.42, 0.0, 14.87], [-5.55, 0.0, 16.79], [-2.77, 0.0, 16.79], [-4.13, 1.92, 16.79], [-4.13, 5.92, 16.79], [-1.42, 0.0, 18.71], [-2.77, 5.88, 18.75], [-2.77, 1.96, 18.75], [-1.42, 3.92, 18.79], [-5.55, 3.92, 20.71], [-2.77, 3.92, 20.71], [-4.13, 5.84, 20.71], [-4.13, 2.0, 20.71], [-1.42, 3.92, 22.63], [-2.77, 1.96, 22.67], [-2.77, 5.88, 22.67], [-1.42, 0.0, 22.71], [-5.55, 0.0, 24.64], [-2.77, 0.0, 24.64], [-4.13, 1.92, 24.64], [-4.13, 5.92, 24.64], [-1.41, 0.02, 26.56], [-2.81, 5.94, 26.6], [-2.81, 1.95, 26.61], [-1.49, 3.95, 26.44], [-5.49, 3.82, 28.67], [-2.74, 3.97, 28.44], [-4.17, 5.89, 28.6], [-3.96, 2.01, 28.7], [-1.28, 4.01, 30.13], [-2.63, 5.9, 30.32], [-8.0, 2.01, 7.48], [-6.98, 0.02, 7.02], [-0.0, 0.0, 8.92], [-8.33, 7.82, 8.95], [-9.72, 1.98, 9.0], [-9.63, 5.95, 8.87], [-6.97, 7.82, 10.86], [-8.36, 5.87, 10.89], [-8.3, 1.95, 10.92], [-6.96, 3.93, 10.95], [0.0, 3.92, 12.87], [-8.32, 3.92, 12.87], [-9.68, 5.84, 12.87], [-9.68, 2.0, 12.87], [-6.96, 3.92, 14.79], [-8.32, 1.96, 14.83], [-8.32, 5.88, 14.83], [-6.96, 0.0, 14.87], [0.0, 0.0, 16.79], [-8.32, 0.0, 16.79], [-9.68, 1.92, 16.79], [-9.68, 5.92, 16.79], [-6.96, 0.0, 18.71], [-8.32, 5.88, 18.75], [-8.32, 1.96, 18.75], [-6.96, 3.92, 18.79], [0.0, 3.92, 20.71], [-8.32, 3.92, 20.71], [-9.68, 5.84, 20.71], [-9.68, 2.0, 20.71], [-6.96, 3.92, 22.63], [-8.32, 1.96, 22.67], [-8.32, 5.88, 22.67], [-6.96, 0.0, 22.71], [0.0, 0.0, 24.64], [-8.32, 0.0, 24.64], [-9.68, 1.92, 24.64], [-9.68, 5.92, 24.64], [-6.95, 7.84, 26.54], [-8.2, 5.82, 26.52], [-8.28, 1.98, 26.58], [-6.84, 3.89, 26.68], [-10.98, 3.97, 28.18], [-8.25, 3.89, 28.58], [-9.52, 5.86, 28.53], [-9.6, 2.04, 28.53], [-6.96, 3.86, 30.57], [-9.98, 4.69, 30.58], [-9.83, 2.6, 50.55], [-9.82, 6.74, 50.57], [-0.69, 4.69, 50.13], [-6.71, 2.4, 50.18], [-6.71, 6.89, 50.16], [-3.81, 4.65, 49.33], [-0.35, 2.91, 49.54], [-8.38, 4.67, 49.31], [-0.35, 6.71, 49.52], [-8.28, 6.58, 49.37], [-0.58, 0.76, 49.51], [-8.27, 2.62, 49.37], [-5.13, 0.74, 49.15], [-2.24, 6.45, 48.81], [-2.23, 2.87, 48.8], [-8.57, 0.77, 48.8], [-10.47, 6.43, 48.03], [-10.49, 3.05, 48.02], [-4.78, 2.93, 47.94], [-4.8, 6.38, 47.94], [-3.12, 0.72, 47.39], [-7.64, 2.98, 47.42], [-7.67, 6.4, 47.4], [-10.3, 0.79, 46.85], [-2.86, 2.5, 46.92], [-6.02, 0.74, 46.8], [-2.84, 6.57, 46.88], [-6.04, 6.74, 46.51], [-2.87, 4.68, 46.74], [-6.02, 2.91, 46.47], [-9.42, 4.7, 46.51], [-1.26, 7.01, 45.93], [-1.28, 2.32, 45.9], [-5.9, 4.69, 45.93], [-4.14, 6.84, 45.47], [-4.16, 2.51, 45.47], [-9.71, 2.48, 45.14], [-9.7, 6.9, 45.14], [-0.3, 4.68, 44.69], [-6.81, 2.32, 44.69], [-6.79, 7.0, 44.65], [-3.97, 4.68, 44.1], [-0.46, 2.93, 44.12], [-8.41, 4.69, 44.09], [-0.48, 6.77, 44.07], [-8.41, 6.52, 43.76], [-0.48, 0.75, 43.75], [-8.42, 2.52, 43.71], [-4.91, 0.76, 43.74], [-2.09, 6.29, 43.18], [-2.07, 3.13, 43.14], [-8.58, 0.76, 43.15], [-10.27, 6.39, 42.7], [-10.27, 2.97, 42.69], [-4.72, 2.97, 42.39], [-4.73, 6.39, 42.38], [-3.03, 0.76, 41.93], [-7.62, 3.12, 41.94], [-7.64, 6.29, 41.89], [-10.46, 0.77, 41.34], [-2.88, 2.51, 41.37], [-6.02, 0.75, 41.33], [-2.86, 6.52, 41.31], [-6.03, 6.77, 41.01], [-2.86, 4.69, 40.99], [-6.01, 2.93, 40.95], [-9.52, 4.68, 40.98], [-1.24, 7.0, 40.43], [-1.26, 2.32, 40.38], [-5.85, 4.68, 40.39], [-4.16, 6.9, 39.94], [-4.16, 2.47, 39.93], [-9.71, 2.48, 39.63], [-9.7, 6.9, 39.63], [-0.3, 4.68, 39.17], [-6.81, 2.32, 39.18], [-6.79, 7.0, 39.14], [-3.97, 4.68, 38.58], [-0.46, 2.93, 38.61], [-8.41, 4.69, 38.57], [-0.48, 6.77, 38.56], [-8.41, 6.52, 38.25], [-0.48, 0.75, 38.23], [-8.42, 2.52, 38.2], [-4.91, 0.76, 38.22], [-2.09, 6.29, 37.67], [-2.07, 3.13, 37.63], [-8.58, 0.76, 37.64], [-10.27, 6.39, 37.18], [-10.27, 2.97, 37.17], [-4.7, 2.95, 36.86], [-4.71, 6.42, 36.83], [-2.99, 0.75, 36.39], [-7.61, 3.14, 36.43], [-7.62, 6.28, 36.37], [-10.5, 0.77, 35.84], [-2.88, 2.52, 35.87], [-6.04, 0.76, 35.75], [-2.86, 6.53, 35.8], [-6.04, 6.77, 35.45], [-2.85, 4.7, 35.47], [-6.03, 2.95, 35.4], [-9.62, 4.65, 35.46], [-1.25, 6.96, 34.87], [-1.19, 2.42, 34.98], [-5.79, 4.71, 34.89], [-4.12, 6.91, 34.36], [-4.15, 2.49, 34.42], [-9.56, 2.4, 34.21], [-9.61, 6.91, 34.27], [-0.42, 4.7, 33.54], [-6.7, 2.41, 33.61], [-6.68, 6.97, 33.55], [-3.87, 4.68, 33.14], [-0.61, 2.85, 33.09], [-8.36, 4.74, 33.16], [-0.59, 6.77, 32.96], [-8.51, 6.56, 32.88], [-0.39, 0.77, 32.92], [-8.5, 2.47, 32.71], [-4.9, 0.83, 32.81], [-2.2, 6.52, 32.08], [-2.3, 2.83, 32.5], [-8.34, 0.71, 32.15], [-10.18, 6.36, 31.76], [-10.12, 3.05, 31.78]], "largest_force_eV_per_A": 0.073}, "notes_on_the_results": {"warnings": ["Cu₃VSe₄'s bare levels, and so the dipole, are those of its partly filled plane, and may be far from a real surface's. So may the line-up, where the crystals hardly bond.", "The joined cell has rearranged, moving an atom of Cu in Cu₃VSe₄ by 2.0 Å, and another search could end elsewhere."]}, "run_times": ["structure search with the learned potential PET-MAD and D3 (222 atoms): 671 s on 16 vCPUs (AMD EPYC).", "r²SCAN+rVV10 potentials and edges of a bulk crystal in our DFT code, 2 runs (8 to 36 atoms): 6 to 17 s each on 16 vCPUs (AMD EPYC, Intel Xeon).", "HSE06 band edges of a bulk crystal in our DFT code (8 atoms): 11 s on 16 vCPUs (Intel Xeon).", "HSE06 band edges of a bulk crystal in our DFT code (36 atoms): 12 s on 60 vCPUs (AMD EPYC).", "r²SCAN+rVV10 relaxation of a slab in our DFT code, 3 runs (96 to 222 atoms): 147 to 2,186 s each on 16 vCPUs (Intel Xeon).", "r²SCAN+rVV10 single point of a slab in our DFT code, 3 runs (96 to 222 atoms): 98 to 1,219 s each on 16 vCPUs (Intel Xeon)."]}